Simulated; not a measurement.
{"material": "amorphous Al₄₃Si₃₉Y₁₈ oxide", "family": "silicate, aluminate and oxynitride glasses", "design": {"Al": 43, "Mg": 0, "Sr": 0, "La": 0, "Y": 18, "Sc": 0, "Ta": 0, "Ti": 0, "nitrogen": 0}, "nominal_atomic_percent": {"Al": 15.96, "Si": 14.47, "Y": 6.68, "O": 62.89}, "method": "One small cell of this glass, which a learned potential quenched from the melt. r²SCAN in the DFT code relaxed the atoms without spin, in a cell whose volume the potential had set, and HSE06 was run on the result. A gap lies between a cell's highest filled and lowest empty levels at Γ, so tail and defect states count. The formation energy is from the elements' crystals and O₂ and N₂ molecules, with no correction. The quench is many orders of magnitude faster than any real melt's, and the glass has no hydrogen or pores, so a deposited film may be denser or lighter. This composition may crystallise or unmix when it is really melted.", "check_against_measurements": "None of these values has been checked against measurements.", "atoms_in_the_cell": {"Al": 13, "O": 51, "Si": 12, "Y": 5}, "shows_crystalline_order": false, "formation_energy_ev_per_atom": -3.154, "r2scan_gap_ev": 4.623, "hse06_gap_ev": 5.679, "relaxation": {"converged": true, "steps": 6, "energy_change_ev": -0.07, "largest_force_left_ev_per_angstrom": 0.02}, "structure_from_the_learned_potential": {"cubic_cell_side_angstrom": 10.21, "positions_angstrom": {"Al": [[7.565, 6.523, 2.742], [2.501, 3.363, 1.935], [9.604, 9.579, 4.822], [5.898, 6.715, 5.55], [2.392, 0.358, 8.124], [7.401, 1.966, 0.109], [2.91, 6.849, 4.27], [0.584, 2.002, 3.38], [0.415, 1.961, 6.842], [0.788, 4.493, 4.633], [7.84, 9.49, 9.47], [9.505, 6.848, 8.398], [0.287, 0.75, 0.348]], "O": [[2.687, 7.195, 2.485], [9.022, 2.529, 2.964], [5.426, 8.359, 5.55], [2.498, 1.562, 3.886], [8.562, 7.781, 2.051], [8.478, 5.015, 2.599], [4.463, 5.913, 4.705], [0.336, 0.263, 3.723], [1.229, 1.649, 1.616], [8.653, 0.704, 0.126], [5.311, 6.32, 9.785], [4.604, 9.398, 3.119], [4.929, 4.102, 8.698], [0.497, 6.671, 1.028], [9.446, 3.416, 0.423], [3.986, 3.956, 2.956], [1.001, 6.915, 8.304], [5.954, 6.334, 2.134], [0.949, 0.83, 8.945], [2.13, 1.394, 6.592], [7.068, 3.195, 1.353], [2.907, 8.567, 4.73], [0.278, 2.83, 5.232], [7.629, 2.961, 8.866], [3.528, 6.338, 7.866], [7.876, 9.778, 5.106], [3.635, 10.125, 0.754], [4.342, 0.551, 5.498], [7.473, 6.692, 4.591], [0.481, 9.311, 1.129], [7.417, 10.149, 7.888], [3.784, 1.278, 8.662], [1.908, 5.685, 4.945], [9.934, 7.88, 4.705], [5.995, 5.911, 7.077], [5.796, 1.462, 9.958], [2.738, 8.901, 7.968], [2.793, 7.407, 10.168], [7.343, 1.938, 6.233], [3.739, 2.596, 0.853], [1.166, 3.745, 3.067], [6.488, 9.038, 0.144], [8.887, 5.354, 8.975], [2.624, 4.947, 0.997], [10.073, 3.182, 7.94], [9.081, 8.144, 9.644], [6.145, 4.011, 4.576], [9.459, 5.238, 5.196], [9.659, 0.497, 6.451], [8.709, 7.206, 6.911], [3.878, 3.18, 5.546]], "Si": [[9.734, 7.987, 0.991], [4.574, 4.246, 4.423], [3.181, 1.692, 5.33], [4.423, 9.27, 4.726], [8.974, 6.804, 5.395], [2.101, 6.462, 1.124], [2.491, 7.417, 8.503], [7.962, 0.43, 6.456], [8.596, 3.626, 1.824], [4.192, 1.253, 0.058], [4.977, 5.706, 8.313], [9.058, 3.784, 9.012]], "Y": [[5.67, 2.318, 7.759], [5.137, 4.553, 0.935], [5.002, 8.122, 1.085], [2.281, 9.82, 2.604], [8.124, 3.458, 4.835]]}}, "structure_relaxed_by_dft": {"cubic_cell_side_angstrom": 10.21, "positions_angstrom": {"Al": [[7.562, 6.53, 2.734], [2.511, 3.385, 1.943], [9.581, 9.583, 4.817], [5.891, 6.719, 5.55], [2.409, 0.351, 8.125], [7.406, 1.939, 0.148], [2.889, 6.853, 4.272], [0.588, 1.994, 3.378], [0.427, 1.957, 6.85], [0.791, 4.49, 4.646], [7.847, 9.469, 9.463], [9.503, 6.827, 8.392], [0.293, 0.738, 0.34]], "O": [[2.668, 7.204, 2.483], [9.032, 2.541, 2.964], [5.416, 8.361, 5.564], [2.496, 1.559, 3.869], [8.556, 7.786, 2.032], [8.485, 5.028, 2.597], [4.461, 5.922, 4.701], [0.329, 0.257, 3.727], [1.214, 1.633, 1.614], [8.661, 0.685, 0.129], [5.328, 6.332, 9.777], [4.601, 9.391, 3.122], [4.941, 4.119, 8.695], [0.489, 6.65, 1.013], [9.466, 3.422, 0.429], [3.979, 3.971, 2.96], [1.0, 6.885, 8.268], [5.955, 6.334, 2.125], [0.959, 0.826, 8.935], [2.137, 1.38, 6.582], [7.093, 3.204, 1.358], [2.9, 8.571, 4.738], [0.28, 2.824, 5.233], [7.639, 2.94, 8.904], [3.552, 6.355, 7.844], [7.862, 9.804, 5.117], [3.625, 10.132, 0.754], [4.341, 0.549, 5.485], [7.463, 6.702, 4.584], [0.487, 9.291, 1.112], [7.437, 10.145, 7.892], [3.797, 1.282, 8.668], [1.901, 5.688, 4.966], [9.912, 7.882, 4.703], [6.008, 5.902, 7.07], [5.785, 1.485, 9.988], [2.745, 8.896, 7.976], [2.794, 7.393, 10.154], [7.354, 1.952, 6.274], [3.725, 2.6, 0.855], [1.17, 3.742, 3.072], [6.487, 9.071, 0.145], [8.858, 5.342, 8.975], [2.625, 4.955, 0.987], [10.059, 3.178, 7.933], [9.078, 8.126, 9.632], [6.138, 4.019, 4.574], [9.45, 5.233, 5.205], [9.666, 0.504, 6.448], [8.687, 7.199, 6.914], [3.865, 3.178, 5.527]], "Si": [[9.737, 7.971, 0.979], [4.568, 4.262, 4.424], [3.185, 1.686, 5.31], [4.419, 9.26, 4.725], [8.956, 6.798, 5.398], [2.099, 6.47, 1.118], [2.486, 7.4, 8.488], [7.982, 0.448, 6.472], [8.617, 3.643, 1.824], [4.18, 1.261, 0.07], [4.987, 5.722, 8.31], [9.061, 3.778, 9.028]], "Y": [[5.692, 2.325, 7.814], [5.151, 4.572, 0.923], [4.987, 8.133, 1.063], [2.289, 9.808, 2.608], [8.114, 3.442, 4.826]]}}, "run_times": ["a learned potential's quench at 7 K/ps in LAMMPS, 4 melts to a run, 4 runs (396 to 399 atoms): 3,021 to 3,450 s each on 4 vCPUs (AMD EPYC, Intel Xeon).", "a learned potential's quench of 6 small cells in LAMMPS (81 atoms): 193 s on 4 vCPUs (AMD EPYC).", "r²SCAN relaxation, 6 runs (78 to 81 atoms): 30 to 88 s each on 16 vCPUs (Intel Xeon).", "r²SCAN single point, 6 runs (78 to 81 atoms): 8 to 12 s each on 16 vCPUs (AMD EPYC, Intel Xeon).", "HSE06 single point, 6 runs (78 to 81 atoms): 14 to 27 s each on 16 vCPUs (AMD EPYC, Intel Xeon)."]}